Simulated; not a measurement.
{"reaction": "Pt(CH3)2(cod) + H2O → PtH(CH3)2(cod)(OH)", "what": "Oxidative addition in the gas: the metal inserts into the O–H bond of H2O.", "abbreviations": {"cod": "1,5-cyclooctadiene, C8H12"}, "about": "One reaction of two uncharged molecules in the gas. The first is a precursor for atomic layer or chemical vapour deposition, a fragment of one or the product of its earlier exchanges, and the other a co-reactant, etchant, by-product or radical that it may meet. Such reactions run where doses overlap, and are only analogues of those on a surface. The reaction was listed by rule, so the same pair may react faster in another way, and its molecules may never have been made. Each is taken as a monomer, though some, such as BH3 and many of Al's, dimerise. Formulas show which atoms are joined, and no multiple bonds.", "method": {"program": "PySCF 2.15.1, in Gaussian basis sets with density fitting. Elements beyond Kr have scalar-relativistic core potentials, and lighter ones no relativity.", "search": "The learned potential OrbMol-v2 searched each molecule's shapes, conformers and spins. It sought the path from random guesses with the bonds half made, and by drawing the free molecules together, and followed each saddle down on both sides. Isomers of one complex are taken to interconvert freely.", "structures": "The lowest few forms of each molecule and the lowest path's saddles were relaxed in ωB97X-D3(BJ), in def2-TZVP with def2-SVP on C and H. So were that path's intermediates, and the reactants' complex and the deepest one where the potential binds them by over 34 kJ/mol, in one whole spin. That functional also gave the harmonic vibrations (by finite differences), the dipoles, the Mayer bond orders and the Hirshfeld charges, whose free atoms are spherical, spin-restricted Hartree–Fock ones.", "energies": "Single points on those structures in def2-TZVPD, with no counterpoise correction. ωB97M-V is the main method, and each molecule has the spin that is lowest in it. Open shells are unrestricted, and so is a singlet saddle, pair's complex or molecule with a partly filled d shell, where ωB97X-D3(BJ) finds that lower. Those states were tested for stability only in that functional, from which the others start. The d⁰ molecules of Cr, Ru and Os were tested too, unless a doubt says otherwise, but are taken as open shells only where all four functionals prefer that by 8 kJ/mol or more, since exact exchange favours it. Other singlet molecules are restricted and untested. r²SCAN has no exact exchange, and usually puts barriers too low. Spin–orbit coupling is left out, but for the levels of free O, OH and halogen atoms, which are from separate first-order PBE0 runs in our DFT code.", "thermal_terms": "Ideal gases at 1 bar, of rigid rotors with unscaled harmonic vibrations, each in one conformer. The entropy of modes under about 100 cm⁻¹ is damped by Grimme's formula. All the methods share these terms.", "rates": "Transition-state theory from the free reactants over each saddle, with Eckart's tunnelling. That is in series with their meeting, as hard spheres 5 Å across, and with the products' parting, by detailed balance with such a meeting (or for a single product, with its falling apart at kT/h). They're forward rates, in the limit of high pressure, with any complex in a steady state. An error of 10 kJ/mol changes one eightfold at 300 °C. The shared entropies' error can be tenfold too, and isn't in the spread."}, "known_errors": ["Against measurements on small molecules, ωB97M-V missed three of our five marks. Its reaction enthalpies are off by 7 kJ/mol on average (8%) in 27 cases with no transition metal, which passed, and by 20 (24%) in 14 with one, which missed. Its 16 rates of abstraction are off threefold on average, which passed. Its 12 other rates are off twentyfold, and their changes between like cases by 106%, which missed. The worst are its only two of transition metals: Ti(NMe2)4 with NH3 is ten million times too slow, for no known reason, and Fe(CO)4 with H2, which changes spin, 20,000 times too fast. Its 20 activation energies are off by 7 kJ/mol (42%), which missed. In that order CCSD(T), which lacks that Ti case, is off by 6%, 16%, elevenfold, eightfold and 21%. Four more cases have no calculated rate. Nearly all the rates are of silanes and germanes, and none is of Mo, W, Ru, Rh or Ir, nor of an exchange between centres, a silylation, an addition to an oxo or a transfer of O.", "In 47 random cases with a rate, most of them small, a separate search from other random starts gave one over ten times higher in 1 (2%), by 300,000 times, and over ten times lower in 2.", "DFT refines only the potential's lowest saddle for a stage, unless that fails. "], "molecules": {"Pt(CH3)2(cod)": {"spin": "singlet", "charges_e": ["Pt +0.36"], "dipole_D": 3.82, "symmetry_number": 2}, "H2O": {"spin": "singlet", "reacting_bonds": ["O–H 0.96 Å, order 1.00"], "dipole_D": 2.05, "symmetry_number": 2}, "PtH(CH3)2(cod)(OH)": {"spin": "singlet", "reacting_bonds": ["Pt–O 2.10 Å, order 0.71", "Pt–H 1.57 Å, order 0.84"], "charges_e": ["Pt +0.50"], "dipole_D": 3.84, "symmetry_number": 1}}, "the_parted_bond_in_the_product": "O–H 3.65 Å, order 0.07", "reaction_enthalpy_at_298_K_kJ_mol": {"ωB97M-V": 97.5, "PBE0-D3(BJ)": 107.5, "r²SCAN-D4": 85.5, "range": "22.0 kJ/mol, 23% of their mean size", "signs": "agree"}, "of_which_zero_point_kJ_mol": 9.3, "reaction_entropy_at_298_K_J_mol_K": -147.6, "ωB97M-V_reaction_free_energy_at_1_bar_kJ_mol": {"100 °C": 152.7, "200 °C": 167.4, "300 °C": 182.1, "400 °C": 196.5}, "paths": [{"whole_spin": "singlet", "tries": 160, "path": "The lowest found. A lower one may exist.", "stages": [{"saddle_between": "the reactants' complex and the product, by descents on the potential, whose saddle is like this one", "imaginary_mode_cm-1": "1132i", "enthalpy_over_the_free_reactants_at_298_K_kJ_mol": {"ωB97M-V": 191.6, "PW6B95-D3(BJ)": 190.3, "PBE0-D3(BJ)": 194.4, "r²SCAN-D4": 173.5, "range": "20.9 kJ/mol, 11% of their mean size", "signs": "agree"}, "of_which_zero_point_kJ_mol": 1.0, "entropy_at_298_K_J_mol_K": -144.3, "parting": ["O–H 1.49 Å, order 0.29"], "forming": ["Pt–O 2.17 Å, order 0.49", "Pt–H 1.57 Å, order 0.69"], "charge_on_the_first_reactants_atoms_e": 0.19, "structure_Å": "Pt 0.00 0.00 0.00; C 0.68 1.08 1.63; H 1.41 1.85 1.33; H 1.15 0.43 2.38; H -0.16 1.59 2.12; C -1.41 1.47 -0.09; H -0.93 2.46 -0.13; H -2.10 1.46 0.77; H -2.01 1.35 -1.01; C 1.38 0.76 -2.21; H 0.63 1.49 -2.53; C 2.29 1.18 -1.30; H 2.18 2.20 -0.93; C 3.46 0.39 -0.78; H 4.27 1.09 -0.54; H 3.86 -0.25 -1.58; C 3.19 -0.45 0.48; H 4.05 -1.12 0.67; H 3.14 0.22 1.35; C 1.94 -1.30 0.49; H 1.64 -1.66 1.47; C 1.31 -1.87 -0.59; H 0.55 -2.62 -0.38; C 1.77 -1.80 -2.04; H 2.86 -1.88 -2.08; H 1.39 -2.71 -2.54; C 1.27 -0.59 -2.86; H 0.21 -0.76 -3.09; H 1.81 -0.58 -3.83; O -1.29 -1.25 -1.21; H -1.20 -0.98 0.25; H -2.06 -0.71 -1.43"}]}], "rates": {"°C": [100, 200, 300, 400], "log10_rate_constant_cm3_per_molecule_and_s": {"ωB97M-V": [-40.4, -34.7, -30.9, -28.3], "PBE0-D3(BJ)": [-40.8, -35.0, -31.2, -28.5], "r²SCAN-D4": [-37.9, -32.7, -29.3, -26.9], "range": [2.9, 2.3, 1.9, 1.6]}, "ωB97M-V_log10_chance_per_collision": [-31.1, -25.5, -21.8, -19.1], "ωB97M-V_limited_at_300_°C_by": "a saddle", "ωB97M-V_tunnelling_factor_at_the_highest_saddle": [2.5, 1.7, 1.4, 1.3]}, "doubts": ["A single product has to lose its energy in collisions, so at a reactor's low pressure the rate can be far lower, or the product may fall apart in another way.", "Some of these results are doubtful; see the notes after them."], "notes_on_the_results": {"doubts": ["PtH(CH3)2(cod)(OH) didn't converge in PW6B95-D3(BJ).", "The product's values are for its lowest isomer, whose new ligands are 172° apart. The path may end in a higher isomer that has them side by side, and no way between the two was sought."]}, "run_times": ["search over shapes, conformers and spins, with the learned potential OrbMol-v2, 2 runs (29 to 32 atoms): 180 to 217 s each on 16 vCPUs (AMD EPYC).", "ωB97X-D3(BJ) relaxations and vibrations, and single points in four functionals, in PySCF (29 atoms): 2,460 s on 8 vCPUs (AMD EPYC).", "search over shapes, conformers and spins, with the learned potential OrbMol-v2 (3 atoms): 13 s on 4 vCPUs (Intel Xeon).", "ωB97X-D3(BJ) relaxations and vibrations, and single points in four functionals, in PySCF (3 atoms): 18 s on 4 vCPUs (AMD EPYC).", "ωB97X-D3(BJ) relaxations and vibrations, and single points in four functionals, in PySCF (32 atoms): 7,505 s on 16 vCPUs (AMD EPYC).", "search for a reaction's path, with the learned potential OrbMol-v2, 2 runs (32 atoms): 1,836 to 1,944 s each on 16 vCPUs (AMD EPYC).", "ωB97X-D3(BJ) saddle search and vibrations, and single points in four functionals, in PySCF (32 atoms): 3,543 s on 16 vCPUs (AMD EPYC)."]}